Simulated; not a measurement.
{"property": "energy of slip along a plane", "host": "MoP", "host_structure": "WC-type", "slip": "slip by 1/3[2 -1 -1 0] on (0 1 -1 1)", "series": ["The slip by 1/3[2 -1 -1 0] on (0 1 -1 1) in WC-type crystals", "Slip in WC-type MoP"], "definition": "It's the generalised stacking-fault energy: the excess over the perfect crystal, for each unit of area, as the crystal above a plane slips on that below. Its highest value is the unstable fault energy, and isn't a dislocation's Peierls barrier. On the straight path the atoms and the cell relax only along the normal. Its second half mirrors its first. On the free path they also relax sideways, at right angles to the vector. No atom relaxes along the vector, and the plane keeps its smallest cell, so a lower route may exist. This slip was chosen for its wide gap and short vector, and needn't be one that the crystal uses.", "method": "r²SCAN, with plane waves and PAW, in a leaning periodic cell of 20 atoms with no vacuum, and one slip plane in its 21 Å. The learned potential PET-MAD mapped 121 shifts, up to 1.1 Å to either side of the straight path, in each of 2 gaps between atomic planes, and chose the gap. Its lowest route gave the free path's starts. The plane waves faded out smoothly about a cutoff of 450 eV, with Gaussian smearing of 0.2 eV, and energies are taken to zero width. It was relaxed on 10×7×2 k-points, and its energy is on 17×12×2 (generalised). The DFT code's search for lower electronic states ran on each final structure, and included magnetic ones. PBEsol, RPBE and LDA repeated the highest points as single points on r²SCAN's structures, at 300, 300 and 300 eV. The structures were scaled by 0.994 for PBEsol, 1.007 for RPBE and 0.989 for LDA, which brings the pure host to that functional's own volume. There is no spin–orbit coupling, and no vibration or temperature. Neighbours are listed out to 2.99 Å, or to 1.22 times the nearest one's distance if that is more.", "known_errors": "The energy of slip hasn't been checked against measurements. Cells half as long again moved six curves' tops by 0.3% on average. A search on a wider grid, with about four times the points, found no lower unbroken path for any of 20 curves drawn at random.", "geometry_r2SCAN": {"vector_in_the_printed_cells_ang": [-3.236, 0.0, 0.0], "its_length_ang": 3.236, "gap_between_the_atomic_planes_ang": 1.752}, "straight_path": {"highest_energy_mJ_per_m2": {"r2SCAN": 2086, "PBEsol": 2134, "RPBE": 1879, "LDA": 2189}, "agreement": "The methods agree on the sign. They span 310, or 15% of their mean size.", "its_share_of_the_vector": 0.5, "steepest_slope_r2SCAN_GPa": 22.8, "curve_r2SCAN": {"share_of_the_vector": [0.083, 0.167, 0.25, 0.333, 0.417, 0.5], "energy_mJ_per_m2": [285, 873, 1415, 1794, 2014, 2086], "restoring_stress_GPa": [18.9, 22.37, 17.18, 10.75, 5.3, 0.0], "expansion_along_the_normal_ang": [0.04, 0.12, 0.22, 0.31, 0.36, 0.38], "shortest_distance_across_the_plane_ang": ["P–Mo 2.34", "P–Mo 2.31", "P–Mo 2.31", "P–Mo 2.32", "P–Mo 2.32", "P–Mo 2.32"]}, "at_the_highest_point_r2SCAN": {"on_the_coarser_mesh_mJ_per_m2": 2089, "nearest_inequivalent_atoms": [{"element": "P", "height_ang": -3.11, "neighbours_ang": "2 Mo at 2.424, 3 Mo at 2.460, 1 Mo at 2.476", "bader_charge_e": -0.79}, {"element": "Mo", "height_ang": -1.4, "neighbours_ang": "2 P at 2.424, 3 P at 2.444", "bader_charge_e": 0.82}, {"element": "P", "height_ang": -1.13, "neighbours_ang": "1 Mo at 2.323, 1 Mo at 2.381, 3 Mo at 2.444", "bader_charge_e": -0.8}, {"element": "Mo", "height_ang": 1.13, "neighbours_ang": "1 P at 2.323, 3 P at 2.439, 1 P at 2.455", "bader_charge_e": 0.77}, {"element": "P", "height_ang": 1.36, "neighbours_ang": "3 Mo at 2.439, 2 Mo at 2.508", "bader_charge_e": -0.81}, {"element": "Mo", "height_ang": 3.18, "neighbours_ang": "1 P at 2.455, 3 P at 2.461, 2 P at 2.508", "bader_charge_e": 0.83}], "cell_ang": [[3.236, 0.0, 0.0], [1.618, 4.239, 0.0], [-1.618, -1.566, 21.409]], "atoms_ang": ["Mo 3.236 2.387 0.909", "P 0.000 -0.041 1.258", "Mo 1.618 0.535 3.006", "P 3.236 2.346 3.364", "Mo 1.618 2.922 5.119", "P 1.618 0.493 5.455", "Mo 3.236 1.069 7.200", "P 1.618 2.880 7.594", "Mo 3.236 3.456 9.305", "P 0.000 1.028 9.580", "Mo 3.236 1.604 11.831", "P 0.000 -0.824 12.060", "Mo 1.618 -0.248 13.888", "P 0.000 1.562 14.285", "Mo 1.618 2.139 16.022", "P 1.618 -0.290 16.342", "Mo 0.000 0.286 18.109", "P 1.618 2.097 18.465", "Mo 3.236 2.673 20.214", "P 0.000 0.245 20.563"]}}, "free_path": {"highest_energy_mJ_per_m2": {"r2SCAN": 2047, "PBEsol": 2031, "RPBE": 1826, "LDA": 2085}, "agreement": "The methods agree on the sign. They span 259, or 13% of their mean size.", "its_share_of_the_vector": 0.52, "curve_r2SCAN": {"share_of_the_vector": [0.083, 0.167, 0.25, 0.333, 0.417, 0.5, 0.52, 0.583, 0.667, 0.75, 0.833, 0.917], "energy_mJ_per_m2": [280, 839, 1351, 1721, 2034, 2044, 2047, 2034, 1721, 1351, 839, 280], "restoring_stress_GPa": [18.37, 20.98, 16.56, 10.57, 1.3, 0.0, -0.24, -1.31, -10.56, -16.55, -20.96, -18.35], "expansion_along_the_normal_ang": [0.04, 0.12, 0.21, 0.29, 0.32, 0.33, 0.33, 0.32, 0.29, 0.21, 0.12, 0.04], "move_to_the_side_ang": [0.01, 0.02, 0.04, 0.1, -0.73, -0.77, -0.77, -0.73, 0.1, 0.04, 0.02, 0.01], "shortest_distance_across_the_plane_ang": ["P–Mo 2.34", "P–Mo 2.32", "P–Mo 2.32", "P–Mo 2.32", "P–Mo 2.48", "P–Mo 2.50", "P–Mo 2.50", "P–Mo 2.48", "P–Mo 2.32", "P–Mo 2.32", "P–Mo 2.32", "P–Mo 2.34"]}, "at_the_highest_point_r2SCAN": {"on_the_coarser_mesh_mJ_per_m2": 2050, "nearest_inequivalent_atoms": [{"element": "P", "height_ang": -3.21, "neighbours_ang": "2 Mo at 2.410, 1 Mo at 2.446, 3 Mo at 2.455", "bader_charge_e": -0.84}, {"element": "Mo", "height_ang": -1.51, "neighbours_ang": "2 P at 2.410, 2 P at 2.431, 1 P at 2.531, 1 Mo at 2.781", "bader_charge_e": 0.81}, {"element": "P", "height_ang": -1.04, "neighbours_ang": "2 Mo at 2.431, 1 Mo at 2.495, 1 Mo at 2.513, 1 Mo at 2.531, 1 P at 2.533", "bader_charge_e": -0.77}, {"element": "Mo", "height_ang": 1.04, "neighbours_ang": "3 P at 2.419, 1 P at 2.464, 1 P at 2.495, 1 Mo at 2.781", "bader_charge_e": 0.7}, {"element": "P", "height_ang": 1.25, "neighbours_ang": "2 Mo at 2.418, 1 Mo at 2.464, 2 Mo at 2.512, 1 P at 2.533", "bader_charge_e": -0.69}, {"element": "Mo", "height_ang": 3.06, "neighbours_ang": "1 P at 2.452, 1 P at 2.461, 2 P at 2.467, 2 P at 2.512", "bader_charge_e": 0.81}], "cell_ang": [[3.236, 0.0, 0.0], [1.618, 4.239, 0.0], [1.553, -0.794, 21.356]], "atoms_ang": ["Mo 3.236 2.390 0.875", "P 3.236 -0.038 1.228", "Mo 1.618 0.536 2.981", "P 3.236 2.348 3.328", "Mo 1.618 2.927 5.073", "P 1.618 0.502 5.440", "Mo 3.236 1.078 7.189", "P 4.854 2.895 7.527", "Mo 3.236 3.438 9.228", "P 3.236 0.951 9.699", "Mo 3.171 2.329 11.778", "P 3.171 -0.126 11.991", "Mo 1.553 0.524 13.799", "P 3.171 2.344 14.198", "Mo 4.789 2.914 15.937", "P 4.789 0.486 16.260", "Mo 3.171 1.060 18.024", "P 4.789 2.869 18.381", "Mo 3.171 3.447 20.131", "P 3.171 1.018 20.478"]}}, "perfect_crystal_r2SCAN": {"space_group": "P-6m2 (187)", "unstrained_cell_to_which_the_indices_refer": {"a_ang": 3.236, "b_ang": 3.236, "c_ang": 3.181, "alpha": 90.0, "beta": 90.0, "gamma": 120.0}, "bulk_modulus_at_fixed_shape_and_sites_GPa": 233, "atoms": [{"element": "Mo", "neighbours_ang": "6 P at 2.453", "bader_charge_e": 0.81}, {"element": "P", "neighbours_ang": "6 Mo at 2.453", "bader_charge_e": -0.81}]}, "run_times": ["r²SCAN relaxation of the perfect crystal, in the DFT code (2 atoms): 26 s on 8 vCPUs (AMD EPYC).", "a search of paths of slip on the learned potential PET-MAD (12 atoms): 38 s on 16 vCPUs (Intel Xeon).", "r²SCAN single points of the perfect crystal, in the DFT code (20 atoms): 455 s on 8 vCPUs (Intel Xeon).", "r²SCAN relaxations and single points along a slip, in the DFT code, 4 runs (20 atoms): 285 to 3,835 s each on 16 vCPUs (AMD EPYC 9755, Intel Xeon).", "PBEsol search for the perfect crystal's volume, in the DFT code (2 atoms): 7 s on 8 vCPUs (Intel Xeon).", "PBEsol single points on r²SCAN's structures, in the DFT code (20 atoms): 272 s on 16 vCPUs (Intel Xeon).", "RPBE search for the perfect crystal's volume, in the DFT code (2 atoms): 7 s on 8 vCPUs (Intel Xeon).", "RPBE single points on r²SCAN's structures, in the DFT code (20 atoms): 357 s on 16 vCPUs (Intel Xeon).", "LDA search for the perfect crystal's volume, in the DFT code (2 atoms): 7 s on 8 vCPUs (Intel Xeon).", "LDA single points on r²SCAN's structures, in the DFT code (20 atoms): 247 s on 16 vCPUs (Intel Xeon)."]}